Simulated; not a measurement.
{"formula": "TiMoRe", "space_group": "Cmcm", "property": "Bader charges", "method": {"name": "r²SCAN, with Bader's analysis of the density", "program": "our DFT code", "known_error": "In our tests on over 100 crystals, our DFT code's and VASP's mean charges of an element differed by 0.01 e in the median, and by about 0.3 e at most, in perchlorates, where our DFT code's match a calculation with all the electrons."}, "notes": ["A Bader charge is not an oxidation state: in a salt it's usually smaller, and in an alloy it also counts how the atoms share the space.", "Our own script averages the atoms' charges, and gives any maximum of the density on a bond between two like atoms of a non-metal or metalloid to those atoms.", "Electrons between the atoms, as in an electride, count as an atom's unless the density has a maximum there.", "The values leave out spin–orbit coupling."], "values": {"mean_charges_e": {"Ti": 1.35, "Mo": -0.02, "Re": -1.33}, "mean_basin_volumes_Å3": {"Ti": 9.3, "Mo": 15.8, "Re": 20.7}}, "structure": {"cell": {"a": 3.117, "b": 13.436, "c": 4.372}, "sites": [["Ti", "4c", 0, 0.0798, 0.25], ["Mo", "4c", 0, 0.7546, 0.25], ["Re", "4c", 0, 0.414, 0.25]], "relaxed_in": "r²SCAN", "starting_structure": "a guess, made by putting other elements into another crystal's structure, and relaxing or resizing it with learned potentials"}, "ground_state": {"method": "r²SCAN", "program": "our DFT code", "energy_above_hull_meV_per_atom": 0, "magnetic_order": "none"}, "run_times": {"this_property": ["Our DFT code, r²SCAN single point with Bader charges (6 atoms, 972 k-points): 37 s on 4 vCPUs (Intel Xeon)."]}}